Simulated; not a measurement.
{"material": "P4₂/mnm RuO₂(110) on P4/nmm Ba₂OTe(001)", "family": "metals on semiconductors and insulators", "design": {"substrate": "Ba2OTe", "film": "RuO2", "fit": 1}, "method": "One abrupt interface between two stoichiometric slabs in vacuum, at 0 K, with the film strained to the substrate. Indices are on the axes of each space group's standard setting. Each crystal was relaxed beforehand in r²SCAN+rVV10 in VASP. The learned potential PET-MAD ranked its faces and endings, and with D3 chose the arrangement, and but for magnetic metals and some other magnets set the film's thinning and inner displacements and each slab's far face, which DFT holds as they are. r²SCAN+rVV10 in our DFT code (PAW, 480 eV, dipole correction) relaxed up to 6 Å on each side of the interface, and the same atoms of each slab alone, for up to three pairs of endings. The values are those of the pair with the highest work of separation less the cost of its two cuts, which is the potential's less what the bare slabs gain in DFT. Band edges are those of the unstrained bulk crystals in HSE06, plus any spin–orbit shift from r²SCAN in VASP, lined up by the atoms' potentials in each slab's middle, and followed to the interface along any field there.", "check_against_measurements": {"summary": "The barriers were compared with published measurements on 249 pairs, whatever face was measured and with a pair's two barriers related by its measured gap, and were 0.45 eV off for electrons and 0.53 for holes (root mean square), with the largest misses on wide gaps. Their differences between two substrates under one metal beat predicting none, though for electrons only narrowly without the gaps of over 5 eV, but those between two metals on one substrate didn't: they were 0.44 eV off against 0.38, though 70% of those measured at 0.2 eV or more had the right sign. The works were compared with those of 62 pairs, mostly from liquid drops on ceramics or glass and then raised by 28% (the median by which the solid metals' calculated surface energies exceed their liquids' measured surface tensions), and were 0.76 J/m² too high on average, most of all on nitrides, SiC and diamond, and their differences were worse than predicting none (1.04 against 0.54 J/m²). The dipole is unchecked. Where two metals' barriers were calculated to differ by 0.65 eV or more, the measured difference was typically a third of that, so a ranking of metals is the calculation's, and may not hold in real contacts. The 25 electron barriers that were calculated at 0.6 eV or less, with 1.5 eV or more for holes, were 0.5 eV too low on average. About a fifth of the library was added after this comparison: most of its magnets, ordered alloys and semimetals, every crystal of over 24 atoms, and those with Pr, Nd or a noble gas. Eleven electron barriers with those metals, seven of them Cr's, were then 0.77 eV off, or 0.43 without Cr on BN, which was 2.2 eV too low. Three more were stopped unfinished.", "properties": {"electron barrier": {"bar": "missed, with an error in a change of substrate of 0.63 eV, against a bar of 0.40 and 1.31 for predicting no change", "least_change_taken_as_resolved": "0.65 eV"}, "hole barrier": {"bar": "missed, with an error in a change of substrate of 0.80 eV, against a bar of 0.40 and 1.71 for predicting no change", "least_change_taken_as_resolved": "0.8 eV"}}, "failed": {"a barrier's change between two metals on one substrate": "an error of 0.44 eV, against a bar of 0.40 and 0.38 for predicting no change", "work of separation": "an error in a change of 1.04 J/m², against a bar of 0.45 and 0.54 for predicting no change"}}, "known_limit": "Against measurements of liquid metals on crystals with a gap, this method's works of separation did worse than predicting no change. They are those of ideal, clean faces, and can be many times the measured ones, above all on diamond, SiC and nitrides.", "warnings": ["Nothing tests how far the two crystals would react in time, or whether this interface could be grown. Other faces, endings or oxygen contents can give very different values."], "substrate": {"formula": "Ba2OTe", "space_group": "P4/nmm", "lattice_lengths_A": [5.042, 5.042, 9.982], "face": "(001)", "cells_in_the_ending": 1, "outer_planes_before_relaxing": "Ba, Te at 0.4 Å, O at 2.4 Å", "on_the_relaxed_bare_face": "each element's outermost atom lies at a depth of 0.0 Å for Ba, 0.3 Å for Te and 2.4 Å for O", "hse06_gap_eV": 2.42, "r2scan_rvv10_gap_without_spin_orbit_coupling_eV": 2.1, "spin_orbit_coupling_included": true, "bare_ionisation_energy_eV": 4.44, "bare_electron_affinity_eV": 2.02}, "film": {"formula": "RuO2", "space_group": "P4_2/mnm", "lattice_lengths_A": [4.469, 4.469, 3.11], "face": "(110)", "cells_in_the_ending": 1, "outer_planes_before_relaxing": "O, Ru₂O₂ at 1.2 Å, O at 2.5 Å", "on_the_relaxed_bare_face": "each element's outermost atom lies at a depth of 0.0 Å for O and 1.0 Å for Ru", "note": "The lattice lengths are the unstrained crystal's, and the bare levels the strained film's.", "bare_work_function_eV": 5.52}, "fit": "5 cells of RuO₂(110) on 4 of Ba₂OTe(001), with [1-11] along [110], in 101.7 Å² and 184 atoms; the film is strained by +2.5% and +0.9% in the plane and −0.8% along its normal", "values": {"electron_barrier_eV": 1.66, "hole_barrier_eV": 0.76, "work_of_separation_J_per_m2": 0.8, "shortest_distance_across_A": 2.45, "interface_dipole_eV": 1.84}, "standard_errors": {}, "definitions": {"electron_barrier_eV": "The substrate's conduction edge less the Fermi level.", "hole_barrier_eV": "The Fermi level less the substrate's valence edge.", "work_of_separation_J_per_m2": "The energy to part the interface into two relaxed slabs, with the film still strained.", "shortest_distance_across_A": "The shortest distance between an atom of the substrate and one of the film.", "interface_dipole_eV": "How far joining raises the film's levels against the substrate's, from where a common vacuum level puts them."}, "search": ["the learned potential PET-MAD, with D3's dispersion, relaxed 32 placings, and has a work of separation of 0.77 J/m² for this one", "Ba₂OTe ends, before relaxing and in one cell of its face, in Ba, Te at 0.4 Å, O at 2.4 Å", "RuO₂ ends, before relaxing and in one cell of its face, in O, Ru₂O₂ at 1.2 Å, O at 2.5 Å"], "other_endings": [], "bonding": "shortest distance across 2.45 Å (O–Ba, the film's atom first); contacts within 1.17 times their covalent radii and 0.7 Å of both atoms' shortest: O–Ba 7.9 per nm² at 2.45–3.06 Å, Ru–Te 2.0 per nm² at 3.03 Å, Ru–Ba 2.0 per nm² at 3.44–3.45 Å", "structure": {"cell_A": [[5.042, 5.042, 0.0], [-10.083, 10.083, 0.0], [0.0, 0.0, 44.8]], "symbols": "Ba Te O Ba Ba O Te Ba Ba Te O Ba Ba O Te Ba Ba Te O Ba Ba O Te Ba Ba Te O Ba Ba O Te Ba Ba Te O Ba Ba O Te Ba Ba Te O Ba Ba O Te Ba Ba Te O Ba Ba O Te Ba Ba Te O Ba Ba O Te Ba O Ru Ru O O O O Ru Ru O O O O Ru Ru O O O O Ru Ru O O O O Ru Ru O O O O Ru Ru O O O O Ru Ru O O O O Ru Ru O O O O Ru Ru O O O O Ru Ru O O O O Ru Ru O O O O Ru Ru O O O O Ru Ru O O O O Ru Ru O O O O Ru Ru O O O O Ru Ru O O O O Ru Ru O O O O Ru Ru O O O O Ru Ru O O O O Ru Ru O O O", "substrate_atoms": 64, "positions_from_the_learned_potential_A": [[-5.04, 7.57, 7.3], [-2.52, 5.04, 7.62], [-5.04, 7.57, 9.68], [-0.01, 10.08, 10.58], [-2.53, 7.56, 10.58], [-2.52, 5.04, 11.46], [-5.04, 7.56, 13.54], [-2.52, 5.04, 13.9], [-5.04, 7.56, 17.21], [-2.52, 5.04, 17.57], [-5.04, 7.56, 19.65], [-0.1, 10.04, 20.57], [-2.59, 7.47, 20.63], [-2.57, 4.9, 21.33], [-5.19, 7.4, 23.31], [-2.54, 4.61, 23.84], [-5.04, 12.61, 7.3], [-2.52, 10.09, 7.62], [-5.04, 12.61, 9.68], [-5.05, 10.08, 10.58], [-2.53, 12.6, 10.58], [-2.52, 10.08, 11.46], [-5.04, 12.6, 13.54], [-2.52, 10.08, 13.9], [-5.04, 12.6, 17.21], [-2.52, 10.08, 17.57], [-5.04, 12.6, 19.65], [-5.04, 10.08, 20.51], [-7.56, 7.56, 20.58], [-2.58, 10.0, 21.44], [-4.88, 12.76, 23.3], [-2.79, 10.0, 23.93], [0.0, 2.52, 7.3], [-7.56, 10.09, 7.62], [0.0, 2.53, 9.68], [5.04, 5.04, 10.58], [2.51, 2.52, 10.58], [-7.56, 10.08, 11.46], [0.0, 2.52, 13.54], [-7.56, 10.08, 13.9], [0.0, 2.52, 17.21], [-7.56, 10.08, 17.57], [0.0, 2.52, 19.65], [-9.99, 10.14, 20.58], [2.59, 2.62, 20.64], [-7.5, 10.18, 21.44], [0.42, 2.71, 23.86], [-7.28, 10.17, 23.93], [0.0, 7.57, 7.3], [2.52, 5.04, 7.62], [0.0, 7.57, 9.68], [-0.01, 5.04, 10.58], [2.51, 7.56, 10.58], [2.52, 5.04, 11.46], [0.0, 7.56, 13.54], [2.52, 5.04, 13.9], [0.0, 7.56, 17.21], [2.52, 5.04, 17.57], [0.0, 7.56, 19.65], [0.0, 5.04, 20.61], [-2.52, 2.53, 20.32], [2.57, 5.2, 21.33], [-0.41, 7.38, 23.88], [2.54, 5.48, 23.85], [-0.48, 6.57, 37.5], [-2.5, 2.53, 36.27], [-0.99, 8.08, 36.44], [0.9, 8.71, 36.41], [-1.86, 4.43, 36.42], [-0.48, 6.57, 35.17], [-2.49, 2.54, 34.41], [-0.48, 6.57, 33.24], [-3.0, 4.05, 33.22], [-1.14, 4.67, 33.22], [0.18, 8.47, 33.23], [-2.5, 2.54, 32.02], [-0.48, 6.57, 31.3], [-2.49, 2.54, 30.09], [-0.98, 8.07, 30.08], [0.88, 8.7, 30.09], [-1.84, 4.44, 30.09], [-0.47, 6.55, 28.84], [-2.49, 2.54, 28.17], [-0.47, 6.6, 26.89], [-3.0, 4.05, 26.97], [-1.13, 4.69, 26.83], [0.19, 8.48, 27.0], [-2.5, 2.53, 25.78], [-1.49, 9.6, 37.5], [-3.51, 5.56, 36.27], [-2.0, 11.11, 36.44], [-5.15, 6.69, 36.41], [-2.87, 7.45, 36.42], [-1.49, 9.59, 35.17], [-3.5, 5.56, 34.41], [-1.49, 9.6, 33.24], [-4.01, 7.08, 33.22], [-2.14, 7.7, 33.22], [-5.87, 6.45, 33.23], [-3.5, 5.56, 32.02], [-1.48, 9.6, 31.3], [-3.5, 5.57, 30.09], [-1.99, 11.11, 30.1], [-5.17, 6.7, 30.09], [-2.85, 7.47, 30.09], [-1.5, 9.6, 28.93], [-3.5, 5.58, 28.18], [-1.44, 9.59, 27.07], [-4.0, 7.1, 26.95], [-2.11, 7.72, 26.95], [-5.87, 6.47, 26.94], [-3.55, 5.59, 25.84], [-7.54, 7.58, 37.5], [-4.52, 8.58, 36.27], [-8.05, 9.09, 36.44], [-6.16, 9.72, 36.41], [-3.88, 10.48, 36.42], [-7.54, 7.58, 35.17], [-4.51, 8.59, 34.41], [-7.54, 7.58, 33.24], [-5.02, 10.1, 33.22], [-3.15, 10.72, 33.22], [-6.88, 9.48, 33.23], [-4.51, 8.59, 32.02], [-7.53, 7.58, 31.3], [-4.51, 8.6, 30.09], [-8.04, 9.09, 30.1], [-6.18, 9.71, 30.1], [-3.85, 10.49, 30.1], [-7.54, 7.58, 28.9], [-4.52, 8.62, 28.16], [-7.54, 7.58, 27.03], [-5.02, 10.1, 26.88], [-3.12, 10.73, 26.85], [-6.91, 9.46, 26.85], [-4.37, 8.63, 25.76], [-8.55, 10.61, 37.5], [-5.52, 11.61, 36.27], [1.03, 2.03, 36.44], [-7.17, 12.74, 36.41], [-4.89, 13.5, 36.42], [-8.55, 10.6, 35.17], [-5.52, 11.61, 34.41], [-8.55, 10.6, 33.24], [-6.02, 13.13, 33.22], [-4.16, 13.75, 33.22], [2.19, 2.42, 33.23], [-5.52, 11.61, 32.02], [-8.54, 10.61, 31.3], [-5.52, 11.61, 30.08], [1.03, 2.05, 30.09], [-7.18, 12.74, 30.09], [-4.86, 13.51, 30.09], [-8.53, 10.6, 28.93], [-5.51, 11.58, 28.15], [-8.6, 10.61, 27.07], [-6.04, 13.1, 26.95], [-4.17, 13.73, 26.94], [2.16, 2.39, 26.95], [-5.67, 11.56, 25.76], [0.53, 3.55, 37.5], [3.55, 4.55, 36.27], [0.02, 5.06, 36.44], [1.91, 5.68, 36.41], [-0.86, 1.4, 36.42], [0.53, 3.54, 35.17], [3.56, 4.56, 34.41], [0.53, 3.55, 33.24], [3.05, 6.07, 33.22], [-0.13, 1.65, 33.22], [1.19, 5.45, 33.23], [3.55, 4.56, 32.02], [0.53, 3.55, 31.3], [3.55, 4.55, 30.09], [0.03, 5.06, 30.06], [1.89, 5.68, 30.09], [-0.83, 1.41, 30.09], [0.53, 3.56, 28.85], [3.55, 4.54, 28.18], [0.51, 3.52, 26.9], [3.05, 6.06, 26.97], [-0.14, 1.63, 27.01], [1.18, 5.42, 26.82], [3.61, 4.53, 25.83]], "relaxed_positions_A": [[-5.04, 7.57, 7.3], [-2.52, 5.04, 7.62], [-5.04, 7.57, 9.68], [-0.01, 10.08, 10.58], [-2.53, 7.56, 10.58], [-2.52, 5.04, 11.46], [-5.04, 7.56, 13.54], [-2.52, 5.04, 13.9], [-5.04, 7.56, 17.21], [-2.52, 5.04, 17.57], [-5.04, 7.56, 19.65], [-0.09, 10.05, 20.54], [-2.58, 7.46, 20.62], [-2.57, 4.89, 21.34], [-5.2, 7.43, 23.3], [-2.57, 4.58, 23.84], [-5.04, 12.61, 7.3], [-2.52, 10.09, 7.62], [-5.04, 12.61, 9.68], [-5.05, 10.08, 10.58], [-2.53, 12.6, 10.58], [-2.52, 10.08, 11.46], [-5.04, 12.6, 13.54], [-2.52, 10.08, 13.9], [-5.04, 12.6, 17.21], [-2.52, 10.08, 17.57], [-5.04, 12.6, 19.65], [-5.04, 10.08, 20.5], [-7.56, 7.56, 20.57], [-2.57, 9.99, 21.45], [-4.88, 12.73, 23.3], [-2.78, 9.98, 23.92], [0.0, 2.52, 7.3], [-7.56, 10.09, 7.62], [0.0, 2.53, 9.68], [5.04, 5.04, 10.58], [2.51, 2.52, 10.58], [-7.56, 10.08, 11.46], [0.0, 2.52, 13.54], [-7.56, 10.08, 13.9], [0.0, 2.52, 17.21], [-7.56, 10.08, 17.57], [0.0, 2.52, 19.65], [-9.99, 10.12, 20.54], [2.58, 2.63, 20.62], [-7.52, 10.18, 21.45], [0.45, 2.78, 23.97], [-7.29, 10.19, 23.92], [0.0, 7.57, 7.3], [2.52, 5.04, 7.62], [0.0, 7.57, 9.68], [-0.01, 5.04, 10.58], [2.51, 7.56, 10.58], [2.52, 5.04, 11.46], [0.0, 7.56, 13.54], [2.52, 5.04, 13.9], [0.0, 7.56, 17.21], [2.52, 5.04, 17.57], [0.0, 7.56, 19.65], [0.0, 5.04, 20.62], [-2.52, 2.52, 20.29], [2.58, 5.2, 21.34], [-0.42, 7.32, 23.97], [2.59, 5.51, 23.85], [-0.48, 6.57, 37.5], [-2.5, 2.53, 36.28], [-0.99, 8.08, 36.45], [0.9, 8.71, 36.41], [-1.87, 4.42, 36.42], [-0.49, 6.57, 35.17], [-2.5, 2.54, 34.41], [-0.48, 6.57, 33.24], [-3.0, 4.05, 33.22], [-1.14, 4.67, 33.22], [0.17, 8.47, 33.23], [-2.5, 2.54, 32.02], [-0.48, 6.57, 31.3], [-2.5, 2.54, 30.1], [-0.98, 8.07, 30.09], [0.87, 8.71, 30.09], [-1.83, 4.43, 30.09], [-0.48, 6.55, 28.86], [-2.5, 2.54, 28.19], [-0.46, 6.59, 26.91], [-2.99, 4.05, 26.99], [-1.14, 4.69, 26.84], [0.21, 8.48, 27.03], [-2.5, 2.54, 25.78], [-1.49, 9.6, 37.5], [-3.51, 5.56, 36.28], [-2.0, 11.11, 36.45], [-5.15, 6.69, 36.41], [-2.88, 7.45, 36.42], [-1.49, 9.59, 35.17], [-3.51, 5.56, 34.41], [-1.49, 9.59, 33.24], [-4.01, 7.07, 33.22], [-2.15, 7.7, 33.22], [-5.88, 6.45, 33.23], [-3.51, 5.56, 32.02], [-1.49, 9.6, 31.3], [-3.5, 5.57, 30.1], [-1.99, 11.11, 30.11], [-5.18, 6.69, 30.09], [-2.84, 7.46, 30.09], [-1.51, 9.6, 28.93], [-3.48, 5.59, 28.19], [-1.43, 9.59, 27.07], [-3.98, 7.1, 26.96], [-2.12, 7.72, 26.95], [-5.84, 6.46, 26.96], [-3.53, 5.62, 25.85], [-7.54, 7.58, 37.5], [-4.52, 8.58, 36.28], [-8.05, 9.09, 36.45], [-6.16, 9.72, 36.41], [-3.88, 10.48, 36.42], [-7.54, 7.58, 35.17], [-4.51, 8.59, 34.41], [-7.54, 7.58, 33.24], [-5.02, 10.1, 33.22], [-3.16, 10.72, 33.22], [-6.88, 9.48, 33.23], [-4.52, 8.59, 32.02], [-7.54, 7.58, 31.3], [-4.52, 8.59, 30.08], [-8.04, 9.09, 30.11], [-6.19, 9.72, 30.09], [-3.85, 10.48, 30.09], [-7.54, 7.58, 28.91], [-4.52, 8.61, 28.17], [-7.54, 7.58, 27.05], [-5.02, 10.1, 26.89], [-3.13, 10.74, 26.87], [-6.9, 9.46, 26.87], [-4.4, 8.61, 25.77], [-8.55, 10.6, 37.5], [-5.53, 11.61, 36.28], [1.03, 2.03, 36.45], [-7.17, 12.74, 36.41], [-4.89, 13.5, 36.42], [-8.55, 10.6, 35.17], [-5.52, 11.61, 34.41], [-8.55, 10.6, 33.24], [-6.03, 13.12, 33.22], [-4.16, 13.75, 33.22], [2.19, 2.42, 33.23], [-5.52, 11.61, 32.02], [-8.55, 10.6, 31.3], [-5.51, 11.61, 30.08], [1.03, 2.05, 30.09], [-7.2, 12.74, 30.09], [-4.86, 13.51, 30.09], [-8.53, 10.6, 28.93], [-5.51, 11.59, 28.17], [-8.6, 10.61, 27.07], [-6.05, 13.1, 26.96], [-4.19, 13.74, 26.95], [2.17, 2.39, 26.95], [-5.64, 11.59, 25.76], [0.53, 3.54, 37.5], [3.55, 4.55, 36.28], [0.02, 5.06, 36.45], [1.9, 5.68, 36.41], [-0.86, 1.4, 36.42], [0.52, 3.54, 35.17], [3.55, 4.55, 34.41], [0.53, 3.54, 33.24], [3.05, 6.07, 33.22], [-0.13, 1.65, 33.22], [1.18, 5.44, 33.23], [3.55, 4.55, 32.02], [0.53, 3.55, 31.3], [3.55, 4.55, 30.09], [0.02, 5.06, 30.06], [1.88, 5.68, 30.09], [-0.82, 1.41, 30.09], [0.52, 3.56, 28.86], [3.53, 4.53, 28.19], [0.51, 3.52, 26.91], [3.04, 6.06, 26.99], [-0.16, 1.64, 27.03], [1.18, 5.42, 26.84], [3.58, 4.5, 25.85]], "largest_force_eV_per_A": 0.039}, "run_times": ["structure search with the learned potential PET-MAD and D3 (184 atoms): 443 s on 16 vCPUs (AMD EPYC).", "r²SCAN+rVV10 potentials and edges of a bulk crystal in our DFT code (8 atoms): 6 s on 16 vCPUs (AMD EPYC).", "HSE06 band edges of a bulk crystal in our DFT code (8 atoms): 8 s on 16 vCPUs (AMD EPYC).", "r²SCAN+rVV10 relaxation of a slab in our DFT code, 3 runs (64 to 184 atoms): 71 to 555 s each on 16 vCPUs (Intel Xeon).", "r²SCAN+rVV10 single point of a slab in our DFT code, 3 runs (64 to 184 atoms): 106 to 479 s each on 16 vCPUs (Intel Xeon)."]}